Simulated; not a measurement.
{"property": "segregation of a dopant, solute or vacancy to a planar fault", "host": "BN", "host_structure": "zinc-blende", "fault": "intrinsic stacking fault on (1 1 1)", "guest": "Sn on a site of N, at a charge of −1", "series": ["Guests on sites of N at the intrinsic stacking fault on (1 1 1) in zinc-blende BN"], "definition": "A segregation energy is that of the cell with the guest at a site, less that with it at the reference, 10.7 Å from the fault's middle. A negative one means that the fault binds the guest. The cell has a uniform background of opposite charge, and no free carriers. The record is for this charge alone, which needn't be the stable one. The fault is polar: in r²SCAN an electron's potential energy steps by +0.083 eV across it, as the height rises towards the cation face. So a negative guest lies 0.083 eV higher anywhere above the fault, until free carriers screen the step. Its energies are shifted to count from the crystal on the other side, with the repeated cell's own field taken out. Every method takes r²SCAN's step, so they agree more than they otherwise would.", "method": "r²SCAN, with plane waves and PAW, in a fixed periodic cell of 264 sites, in which the faults lie 23 Å apart and the guest 8.8 Å from its images. The learned potential PET-MAD, which knows no charge, relaxed 24 starts, with the guest or its neighbours pushed off each site. r²SCAN relaxed every atom, from each ideal site and from a form off it, shaken and without symmetry. The plane waves faded out smoothly about a cutoff of 510 eV, with Gaussian smearing of 0.01 eV, and energies are taken to zero width. The k-mesh was 3×3×1, shifted off Γ. The DFT code's search for lower electronic states ran on each final structure, and included magnetic ones. HSE06 and PBEsol repeated the main sites as single points on r²SCAN's structures, at 480 and 480 eV. The structures were scaled by 0.999 for PBEsol, which brings the pure host to that functional's own volume. There is no spin–orbit coupling, and no vibration or temperature. Neighbours are listed out to 1.91 Å, or to 1.22 times the nearest one's distance if that is more.", "known_errors": "No segregation energy has been checked against a measurement. Wider or longer cells moved ten guests' energies by 0.003 eV (3%) on average, and at most by 0.019. A search with about three times the starts, and harder shakes, changed one of 32 cases drawn at random by over 0.01 eV: an interstitial H, by 0.08. None of those guests had a lone pair.", "segregation_energy_on_the_site_nearest_the_fault's_middle_eV": {"r2SCAN": -0.439, "HSE06": -0.41, "PBEsol": -0.428}, "agreement": "The methods agree on the sign. They span 0.029, or 7% of their mean size.", "sites": [{"height_ang": -0.26, "segregation_energy_eV": {"r2SCAN": -0.439, "HSE06": -0.41, "PBEsol": -0.428}, "r2SCAN": {"without_the_guest": {"stacking": "hexagonal", "neighbours_ang": "3 B at 1.566, 1 B at 1.575", "bader_charge_e": -2.26}, "neighbours_ang": "4 B at 1.931", "move_off_the_site_ang": 0.02, "bader_charge_e": 0.55, "gap_on_a_mesh_that_misses_the_band_edges_eV": 1.63}}, {"height_ang": 1.84, "segregation_energy_eV": {"r2SCAN": -0.112, "HSE06": -0.097, "PBEsol": -0.103}, "r2SCAN": {"without_the_guest": {"stacking": "hexagonal", "neighbours_ang": "3 B at 1.564, 1 B at 1.574", "bader_charge_e": -2.26}, "neighbours_ang": "3 B at 1.923, 1 B at 1.928", "move_off_the_site_ang": 0.01, "bader_charge_e": 0.53, "gap_on_a_mesh_that_misses_the_band_edges_eV": 1.56}}, {"height_ang": -2.36, "segregation_energy_eV": {"r2SCAN": -0.161}, "r2SCAN": {"without_the_guest": {"stacking": "cubic", "neighbours_ang": "4 B at 1.564", "bader_charge_e": -2.27}, "neighbours_ang": "4 B at 1.927", "move_off_the_site_ang": 0.01, "bader_charge_e": 0.57, "gap_on_a_mesh_that_misses_the_band_edges_eV": 1.72}}, {"height_ang": 3.93, "segregation_energy_eV": {"r2SCAN": 0.213}, "r2SCAN": {"without_the_guest": {"stacking": "cubic", "neighbours_ang": "4 B at 1.563", "bader_charge_e": -2.26}, "neighbours_ang": "4 B at 1.921", "move_off_the_site_ang": 0.02, "bader_charge_e": 0.55, "gap_on_a_mesh_that_misses_the_band_edges_eV": 1.62}}, {"height_ang": 10.18, "segregation_energy_eV": {"r2SCAN": 0.083}, "r2SCAN": {"without_the_guest": {"stacking": "cubic", "neighbours_ang": "4 B at 1.563", "bader_charge_e": -2.26}, "neighbours_ang": "3 B at 1.923, 1 B at 1.928", "move_off_the_site_ang": 0.0, "bader_charge_e": 0.56, "gap_on_a_mesh_that_misses_the_band_edges_eV": 1.91}}, {"height_ang": -10.7, "role": "the reference", "stands_at_eV": 0.0, "r2SCAN": {"without_the_guest": {"stacking": "cubic", "neighbours_ang": "4 B at 1.563", "bader_charge_e": -2.26}, "neighbours_ang": "3 B at 1.923, 1 B at 1.928", "move_off_the_site_ang": 0.01, "bader_charge_e": 0.56, "gap_on_a_mesh_that_misses_the_band_edges_eV": 1.94}}], "clean_fault_r2SCAN": {"energy_mJ_per_m2": 208, "expansion_along_the_normal_ang": 0.037, "volume_for_each_site_ang3": 5.89}, "perfect_crystal_r2SCAN": {"space_group": "F-43m (216)", "unstrained_cell_to_which_the_indices_refer": {"a_ang": 3.61, "b_ang": 3.61, "c_ang": 3.61, "alpha": 90.0, "beta": 90.0, "gamma": 90.0}, "bulk_modulus_at_fixed_shape_and_sites_GPa": 391, "unstrained_gap_eV": 5.0}, "structures_r2SCAN": {"about": "The atoms are those nearest the guest, in Å from it, with z along the fault's normal.", "cell_ang": [[7.657, -4.421, 0.0], [0.0, 8.842, 0.0], [0.0, 0.0, 22.962]], "at_a_height_of_-0.26_ang": ["Sn 0.000 0.000 0.000", "B 1.564 0.903 0.680", "B 0.000 -1.806 0.681", "B -1.564 0.903 0.680", "B 0.000 0.000 -1.933", "N 1.347 2.296 0.025", "N 2.661 0.018 0.025", "N -1.315 -2.314 0.024", "N 1.315 -2.314 0.025", "N -2.661 0.018 0.025", "N -1.347 2.296 0.025", "B 0.000 0.000 2.673", "N 1.328 0.767 -2.203", "N 0.000 -1.533 -2.203", "N -1.328 0.767 -2.202", "N 1.339 0.773 2.224", "N 0.000 -1.547 2.224", "N -1.339 0.773 2.224"], "at_the_reference": ["Sn 0.000 0.000 0.000", "B -1.566 -0.904 0.653", "B 1.566 -0.904 0.653", "B 0.000 1.808 0.653", "B 0.000 0.000 -1.928", "N 1.323 2.309 0.007", "N 2.661 -0.008 0.007", "N -1.338 -2.300 0.007", "N 1.338 -2.300 0.007", "N -2.661 -0.008 0.007", "N -1.323 2.309 0.007", "N 1.329 0.767 -2.198", "N 0.000 -1.535 -2.198", "N -1.329 0.767 -2.198", "N -1.340 -0.774 2.196", "N 1.340 -0.774 2.196", "N 0.000 1.548 2.196"]}, "run_times": ["r²SCAN relaxation of the perfect crystal, in the DFT code (2 atoms): 6 s on 8 vCPUs (AMD EPYC).", "r²SCAN relaxation of a fault, with single points of it and of the perfect crystal, in the DFT code, 2 runs (22 to 46 atoms): 34 to 106 s each on 16 vCPUs (AMD EPYC).", "a search of a guest's sites and forms on the learned potential PET-MAD (264 atoms): 504 s on 16 vCPUs (AMD EPYC).", "r²SCAN runs of the wide cell without a guest, in the DFT code, 2 runs (264 atoms): 16 to 66 s each on 16 vCPUs (AMD EPYC).", "r²SCAN relaxation and single point of a guest at one site, in the DFT code, 12 runs (264 atoms): 254 to 730 s each on 16 vCPUs (AMD EPYC, Intel Xeon).", "HSE06 single points on r²SCAN's structures, in the DFT code (264 atoms): 55 s on one H100.", "PBEsol search for the perfect crystal's volume, in the DFT code (2 atoms): 4 s on 8 vCPUs (AMD EPYC).", "PBEsol single points on r²SCAN's structures, in the DFT code, 3 runs (264 atoms): 120 to 163 s each on 16 vCPUs (AMD EPYC, Intel Xeon)."]}